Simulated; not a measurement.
{"reaction": "Ga(CH3)3 + SiH4 → Ga(SiH3)(CH3)2 + CH4", "what": "Silylation in the gas: the SiH3 of SiH4 takes the place of CH3 on Ga, and that leaves with its H.", "about": "One reaction of two uncharged molecules in the gas. The first is a precursor for atomic layer or chemical vapour deposition, a fragment of one or the product of its earlier exchanges, and the other a co-reactant, etchant, by-product or radical that it may meet. Such reactions run where doses overlap, and are only analogues of those on a surface. The reaction was listed by rule, so the same pair may react faster in another way, and its molecules may never have been made. Each is taken as a monomer, though some, such as BH3 and many of Al's, dimerise. Formulas show which atoms are joined, and no multiple bonds.", "method": {"program": "PySCF 2.15.1, in Gaussian basis sets with density fitting. Elements beyond Kr have scalar-relativistic core potentials, and lighter ones no relativity.", "search": "The learned potential OrbMol-v2 searched each molecule's shapes, conformers and spins. It sought the path from random guesses with the bonds half made, and by drawing the free molecules together, and followed each saddle down on both sides. Isomers of one complex are taken to interconvert freely.", "structures": "The lowest few forms of each molecule and the lowest path's saddles were relaxed in ωB97X-D3(BJ), in def2-TZVP with def2-SVP on C and H. So were that path's intermediates, and the reactants' complex and the deepest one where the potential binds them by over 34 kJ/mol, in one whole spin. That functional also gave the harmonic vibrations (by finite differences), the dipoles, the Mayer bond orders and the Hirshfeld charges, whose free atoms are spherical, spin-restricted Hartree–Fock ones.", "energies": "Single points on those structures in def2-TZVPD, with no counterpoise correction. ωB97M-V is the main method, and each molecule has the spin that is lowest in it. Open shells are unrestricted, and so is a singlet saddle, pair's complex or molecule with a partly filled d shell, where ωB97X-D3(BJ) finds that lower. Those states were tested for stability only in that functional, from which the others start. The d⁰ molecules of Cr, Ru and Os were tested too, unless a doubt says otherwise, but are taken as open shells only where all four functionals prefer that by 8 kJ/mol or more, since exact exchange favours it. Other singlet molecules are restricted and untested. r²SCAN has no exact exchange, and usually puts barriers too low. Spin–orbit coupling is left out, but for the levels of free O, OH and halogen atoms, which are from separate first-order PBE0 runs in our DFT code.", "CCSD(T)": "On restricted Hartree–Fock orbitals with a frozen core, in def2-TZVPP, plus MP2's change on going to def2-QZVPP. It isn't extrapolated to a complete basis. Transition metals' outer s and p shells, and the d shells of Ga to Br and In to I, are correlated in these valence bases with no counterpoise correction, which overbinds their saddles and complexes (by up to 26 kJ/mol, or 39%, in a few tests in MP2).", "thermal_terms": "Ideal gases at 1 bar, of rigid rotors with unscaled harmonic vibrations, each in one conformer. The entropy of modes under about 100 cm⁻¹ is damped by Grimme's formula. All the methods share these terms.", "rates": "Transition-state theory from the free reactants over each saddle, with Eckart's tunnelling. That is in series with their meeting, as hard spheres 5 Å across, and with the products' parting, by detailed balance with such a meeting (or for a single product, with its falling apart at kT/h). They're forward rates, in the limit of high pressure, with any complex in a steady state. An error of 10 kJ/mol changes one eightfold at 300 °C. The shared entropies' error can be tenfold too, and isn't in the spread."}, "known_errors": ["Against measurements on small molecules, ωB97M-V missed three of our five marks. Its reaction enthalpies are off by 7 kJ/mol on average (8%) in 27 cases with no transition metal, which passed, and by 20 (24%) in 14 with one, which missed. Its 16 rates of abstraction are off threefold on average, which passed. Its 12 other rates are off twentyfold, and their changes between like cases by 106%, which missed. The worst are its only two of transition metals: Ti(NMe2)4 with NH3 is ten million times too slow, for no known reason, and Fe(CO)4 with H2, which changes spin, 20,000 times too fast. Its 20 activation energies are off by 7 kJ/mol (42%), which missed. In that order CCSD(T), which lacks that Ti case, is off by 6%, 16%, elevenfold, eightfold and 21%. Four more cases have no calculated rate. Nearly all the rates are of silanes and germanes, and none is of Mo, W, Ru, Rh or Ir, nor of an exchange between centres, a silylation, an addition to an oxo or a transfer of O.", "In 47 random cases with a rate, most of them small, a separate search from other random starts gave one over ten times higher in 1 (2%), by 300,000 times, and over ten times lower in 2.", "DFT refines only the potential's lowest saddle for a stage, unless that fails. "], "molecules": {"Ga(CH3)3": {"spin": "singlet", "reacting_bonds": ["Ga–C 1.97 Å, order 1.03"], "charges_e": ["Ga +0.52"], "dipole_D": 0.0, "symmetry_number": 6}, "SiH4": {"spin": "singlet", "reacting_bonds": ["H–Si 1.48 Å, order 0.96"], "dipole_D": 0.0, "symmetry_number": 12}, "Ga(SiH3)(CH3)2": {"spin": "singlet", "reacting_bonds": ["Ga–Si 2.40 Å, order 0.92"], "charges_e": ["Ga +0.43"], "dipole_D": 1.22, "symmetry_number": 2}, "CH4": {"spin": "singlet", "reacting_bonds": ["H–C 1.10 Å, order 1.00"], "dipole_D": 0.0, "symmetry_number": 12}}, "reaction_enthalpy_at_298_K_kJ_mol": {"ωB97M-V": -22.0, "PW6B95-D3(BJ)": -30.1, "PBE0-D3(BJ)": -33.1, "r²SCAN-D4": -29.8, "CCSD(T)": -21.6, "range": "11.5 kJ/mol, 42% of their mean size", "signs": "agree"}, "of_which_zero_point_kJ_mol": 6.3, "reaction_entropy_at_298_K_J_mol_K": 12.9, "ωB97M-V_reaction_free_energy_at_1_bar_kJ_mol": {"100 °C": -26.7, "200 °C": -27.9, "300 °C": -29.0, "400 °C": -30.0}, "paths": [{"whole_spin": "singlet", "tries": 128, "path": "The lowest found. A lower one may exist.", "stages": [{"saddle_between": "the reactants' complex and the products' complex, by descents on the potential, whose saddle is like this one", "imaginary_mode_cm-1": "1395i", "enthalpy_over_the_free_reactants_at_298_K_kJ_mol": {"ωB97M-V": 149.9, "PW6B95-D3(BJ)": 137.9, "PBE0-D3(BJ)": 120.8, "r²SCAN-D4": 115.9, "CCSD(T)": 144.8, "range": "34.0 kJ/mol, 25% of their mean size", "signs": "agree"}, "of_which_zero_point_kJ_mol": 2.8, "entropy_at_298_K_J_mol_K": -133.8, "parting": ["Ga–C 2.18 Å, order 0.60", "H–Si 1.88 Å, order 0.37"], "forming": ["Ga–Si 2.61 Å, order 0.45", "H–C 1.54 Å, order 0.32"], "other_bonds_between_the_two": ["Ga–H 1.67 Å, order 0.28"], "charge_on_the_first_reactants_atoms_e": 0.03, "structure_Å": "Ga 0.00 0.00 0.00; C 0.70 -1.83 0.14; H 1.78 -1.85 -0.06; H 0.21 -2.50 -0.58; H 0.53 -2.23 1.15; C -1.79 0.79 0.08; H -2.47 0.32 -0.65; H -2.23 0.65 1.09; H -1.75 1.87 -0.13; C 1.34 1.30 1.12; H 2.42 1.08 1.10; H 1.19 2.39 1.07; H 0.94 0.96 2.09; Si 0.98 0.88 -2.25; H 2.38 0.52 -2.62; H 0.07 0.04 -3.09; H 0.74 2.30 -2.65; H 1.18 1.12 -0.40"}]}], "rates": {"°C": [100, 200, 300, 400], "log10_rate_constant_cm3_per_molecule_and_s": {"ωB97M-V": [-33.7, -29.3, -26.4, -24.3], "PW6B95-D3(BJ)": [-32.0, -28.0, -25.3, -23.4], "PBE0-D3(BJ)": [-29.6, -26.1, -23.8, -22.0], "r²SCAN-D4": [-28.9, -25.6, -23.3, -21.6], "CCSD(T)": [-33.0, -28.8, -25.9, -23.9], "range": [4.8, 3.7, 3.1, 2.7]}, "ωB97M-V_log10_chance_per_collision": [-24.3, -20.0, -17.1, -15.1], "ωB97M-V_limited_at_300_°C_by": "a saddle", "ωB97M-V_tunnelling_factor_at_the_highest_saddle": [5.0, 2.4, 1.8, 1.5]}, "run_times": ["search over shapes, conformers and spins, with the learned potential OrbMol-v2, 4 runs (5 to 13 atoms): 9 to 19 s each on 4 vCPUs (Intel Xeon).", "ωB97X-D3(BJ) relaxations and vibrations, and single points in four functionals, in PySCF, 3 runs (5 to 13 atoms): 15 to 341 s each on 4 vCPUs (AMD EPYC, Intel Xeon).", "ωB97X-D3(BJ) relaxations and vibrations, and single points in four functionals, in PySCF (13 atoms): 193 s on 8 vCPUs (AMD EPYC).", "search for a reaction's path, with the learned potential OrbMol-v2, 2 runs (18 atoms): 394 to 597 s each on 16 vCPUs (AMD EPYC).", "ωB97X-D3(BJ) saddle search and vibrations, and single points in four functionals, in PySCF (18 atoms): 765 s on 8 vCPUs (AMD EPYC).", "CCSD(T) in a triple-zeta basis, and MP2 in that and a quadruple-zeta one, in PySCF (18 atoms): 1,754 s on 16 vCPUs (Intel Xeon).", "CCSD(T) in a triple-zeta basis, and MP2 in that and a quadruple-zeta one, in PySCF, 2 runs (13 atoms): 567 to 719 s each on 8 vCPUs (AMD EPYC, Intel Xeon).", "CCSD(T) in a triple-zeta basis, and MP2 in that and a quadruple-zeta one, in PySCF, 2 runs (5 atoms): 7 to 38 s each on 4 vCPUs (AMD EPYC)."]}